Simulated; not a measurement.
{"material": "P4/mmm TiAlN₂(001) [rock salt (100)] on F-43m InSb(100)", "family": "metals on semiconductors and insulators", "design": {"substrate": "InSb", "film": "TiAlN2", "fit": 1}, "method": "One abrupt interface between two stoichiometric slabs in vacuum, at 0 K, with the film strained to the substrate. Indices are on the axes of each space group's standard setting. Each crystal was relaxed beforehand in r²SCAN+rVV10 in VASP. The learned potential PET-MAD ranked its faces and endings, and with D3 chose the arrangement, and but for magnetic metals and some other magnets set the film's thinning and inner displacements and each slab's far face, which DFT holds as they are. r²SCAN+rVV10 in our DFT code (PAW, 480 eV, dipole correction) relaxed up to 6 Å on each side of the interface, and the same atoms of each slab alone, for up to three pairs of endings. The values are those of the pair with the highest work of separation less the cost of its two cuts, which is the potential's less what the bare slabs gain in DFT. Band edges are those of the unstrained bulk crystals in HSE06, plus any spin–orbit shift from r²SCAN in VASP, lined up by the atoms' potentials in each slab's middle, and followed to the interface along any field there.", "check_against_measurements": {"summary": "The barriers were compared with published measurements on 249 pairs, whatever face was measured and with a pair's two barriers related by its measured gap, and were 0.45 eV off for electrons and 0.53 for holes (root mean square), with the largest misses on wide gaps. Their differences between two substrates under one metal beat predicting none, though for electrons only narrowly without the gaps of over 5 eV, but those between two metals on one substrate didn't: they were 0.44 eV off against 0.38, though 70% of those measured at 0.2 eV or more had the right sign. The works were compared with those of 62 pairs, mostly from liquid drops on ceramics or glass and then raised by 28% (the median by which the solid metals' calculated surface energies exceed their liquids' measured surface tensions), and were 0.76 J/m² too high on average, most of all on nitrides, SiC and diamond, and their differences were worse than predicting none (1.04 against 0.54 J/m²). The dipole is unchecked. Where two metals' barriers were calculated to differ by 0.65 eV or more, the measured difference was typically a third of that, so a ranking of metals is the calculation's, and may not hold in real contacts. The 25 electron barriers that were calculated at 0.6 eV or less, with 1.5 eV or more for holes, were 0.5 eV too low on average. About a fifth of the library was added after this comparison: most of its magnets, ordered alloys and semimetals, every crystal of over 24 atoms, and those with Pr, Nd or a noble gas. Eleven electron barriers with those metals, seven of them Cr's, were then 0.77 eV off, or 0.43 without Cr on BN, which was 2.2 eV too low. Three more were stopped unfinished.", "properties": {"electron barrier": {"bar": "missed, with an error in a change of substrate of 0.63 eV, against a bar of 0.40 and 1.31 for predicting no change", "least_change_taken_as_resolved": "0.65 eV"}, "hole barrier": {"bar": "missed, with an error in a change of substrate of 0.80 eV, against a bar of 0.40 and 1.71 for predicting no change", "least_change_taken_as_resolved": "0.8 eV"}}, "failed": {"a barrier's change between two metals on one substrate": "an error of 0.44 eV, against a bar of 0.40 and 0.38 for predicting no change", "work of separation": "an error in a change of 1.04 J/m², against a bar of 0.45 and 0.54 for predicting no change"}}, "known_limit": "Against measurements of liquid metals on crystals with a gap, this method's works of separation did worse than predicting no change. They are those of ideal, clean faces, and can be many times the measured ones, above all on diamond, SiC and nitrides. Our DFT code often warns that a k-mesh, which is shifted off Γ, lacks the crystal's symmetry. For 107 bulk crystals with that warning, the HSE06 gaps were within 0.1 eV of VASP's. Its effect on the slabs is untested.", "warnings": ["Under this face, TiAlN₂'s ordered cell has planes with unlike shares of Al and Ti, where a random alloy's are alike. So its bare levels and the values belong to this ordering and ending, and needn't be the alloy's.", "TiAlN₂ is a small ordered cell, which stands for a crystal whose mixed atoms are usually disordered.", "Nothing tests how far the two crystals would react in time, or whether this interface could be grown. Other faces, endings or oxygen contents can give very different values."], "caution": "Some of these results are doubtful; see the notes after them.", "substrate": {"formula": "InSb", "space_group": "F-43m", "lattice_lengths_A": [6.528, 6.528, 6.528], "face": "(100)", "cells_in_the_ending": 2, "outer_planes_before_relaxing": "In, Sb₂ at 1.6 Å", "on_the_relaxed_bare_face": "each element's outermost atom lies at a depth of 0.0 Å for In and 0.1 Å for Sb", "hse06_gap_eV": 0.09, "r2scan_rvv10_gap_without_spin_orbit_coupling_eV": 0.09, "spin_orbit_coupling_included": true, "bare_ionisation_energy_eV": 4.36, "bare_electron_affinity_eV": 4.28}, "film": {"formula": "TiAlN2", "space_group": "P4/mmm", "lattice_lengths_A": [2.923, 2.923, 4.207], "face": "(001)", "cells_in_the_ending": 1, "outer_planes_before_relaxing": "TiN, AlN at 2.1 Å", "on_the_relaxed_bare_face": "each element's outermost atom lies at a depth of 0.0 Å for N, 0.0 Å for Ti and 2.1 Å for Al", "note": "The lattice lengths are the unstrained crystal's, and the bare levels the strained film's.", "bare_work_function_eV": 1.64}, "fit": "5 cells of TiAlN₂(001) on 2 of InSb(100), with [2-10] along [001], in 42.6 Å² and 88 atoms; the film is strained by −0.1% and −0.1% in the plane and +0.4% along its normal", "values": {"electron_barrier_eV": -0.15, "hole_barrier_eV": 0.24, "work_of_separation_J_per_m2": 1.16, "shortest_distance_across_A": 2.79, "interface_dipole_eV": -2.48}, "standard_errors": {"work_of_separation_J_per_m2": 0.12, "electron_barrier_eV": 0.21, "hole_barrier_eV": 0.21, "interface_dipole_eV": 0.47, "shortest_distance_across_A": 0.01}, "definitions": {"electron_barrier_eV": "The substrate's conduction edge less the Fermi level.", "hole_barrier_eV": "The Fermi level less the substrate's valence edge.", "work_of_separation_J_per_m2": "The energy to part the interface into two relaxed slabs, with the film still strained.", "shortest_distance_across_A": "The shortest distance between an atom of the substrate and one of the film.", "interface_dipole_eV": "How far joining raises the film's levels against the substrate's, from where a common vacuum level puts them.", "standard_errors": "Rough allowances for tied endings, a field in a slab, charge in r²SCAN's bands or a semimetal's gap on the k-mesh. They aren't statistical, and leave out the method's own error."}, "search": ["the learned potential PET-MAD, with D3's dispersion, relaxed 32 placings of 4 pairs of endings, and has a work of separation of 1.11 J/m² for this one", "InSb(100) is made neutral by a partly filled outer plane, and ends, before relaxing and in 2 cells of its face, in In, Sb₂ at 1.6 Å", "TiAlN₂ ends, before relaxing and in one cell of its face, in TiN, AlN at 2.1 Å", "TiAlN₂'s indices are on its ordered cell's axes, and its (001) is the (100) face of its parent rock salt"], "other_endings": ["in the same DFT with InSb ending in Sb, In₂ at 1.6 Å, which ranks 0.03 J/m² behind: electron barrier −0.04 eV, hole barrier 0.13 eV, dipole −3.33 eV and work of separation 1.41 J/m², with a bare ionisation energy of 5.10 eV for InSb and N–Sb nearest across (its joined cell's furthest atom, of Sb, moved 1.43 Å; less sure, for a field in a slab, a negative barrier and a rearranged joined cell)", "in the same DFT with TiAlN₂ ending in AlN, TiN at 2.1 Å, which ranks 0.37 J/m² behind: electron barrier −0.07 eV, hole barrier 0.16 eV, dipole −1.64 eV and work of separation 0.80 J/m², with a bare work function of 2.57 eV for TiAlN₂ and Al–In nearest across (its joined cell's furthest atom, of In, moved 1.52 Å; less sure, for charge in r²SCAN's own bands, a negative barrier, a rearranged joined cell and a rearranged bare slab)", "another pair of endings ties with the first, in this ranking or in the potential's alone, so its values could have come first"], "bonding": "shortest distance across 2.79 Å (Ti–In, the film's atom first); contacts within 1.17 times their covalent radii and 0.7 Å of both atoms' shortest: Ti–In 4.7 per nm² at 2.79–3.37 Å, Ti–Sb 7.0 per nm² at 2.91–3.39 Å", "structure": {"cell_A": [[4.616, 4.616, 0.0], [-4.616, 4.616, 0.0], [0.0, 0.0, 46.08]], "symbols": "In Sb Sb In In Sb Sb In In Sb Sb In In Sb Sb In In Sb Sb In In Sb Sb In In Sb Sb In Al N Ti N Al N Ti N Al N Ti N Al N Ti N Al N Ti N Al N Ti N Al N Ti N Al N Ti N Al N Ti N Al N Ti N Al N Ti N Al N Ti N Al N Ti N Al N Ti N Al N Ti N", "substrate_atoms": 28, "positions_from_the_learned_potential_A": [[-2.29, 6.9, 6.54], [-0.36, 2.31, 6.52], [0.4, 6.92, 6.52], [-4.61, 4.61, 8.21], [0.0, 4.61, 8.21], [2.31, 4.6, 9.87], [-2.3, 4.63, 9.87], [-2.31, 6.92, 11.48], [-2.31, 2.31, 11.48], [0.0, 2.31, 13.12], [0.0, 6.92, 13.12], [-4.62, 4.62, 14.75], [0.0, 4.62, 14.75], [2.31, 4.62, 16.38], [-2.31, 4.62, 16.38], [2.31, 2.31, 18.01], [-2.31, 2.31, 18.01], [-0.0, 2.31, 19.64], [0.0, 6.92, 19.64], [-4.62, 4.62, 21.28], [0.0, 4.62, 21.28], [2.25, 4.65, 22.87], [-2.23, 4.54, 22.96], [2.2, 2.35, 24.46], [2.18, 6.82, 24.67], [0.02, 1.59, 26.13], [-0.15, 7.68, 26.12], [-0.63, 4.62, 26.06], [-3.26, 4.07, 39.48], [2.27, 6.84, 39.56], [2.28, 6.84, 37.4], [-3.26, 4.07, 37.4], [-3.26, 4.07, 35.32], [2.28, 6.84, 35.32], [2.28, 6.84, 33.23], [-3.26, 4.07, 33.25], [-3.28, 4.08, 31.13], [2.27, 6.84, 31.16], [2.28, 6.84, 29.12], [-3.26, 4.08, 29.14], [-0.49, 3.15, 39.48], [0.43, 1.3, 39.56], [0.43, 1.3, 37.4], [-0.49, 3.15, 37.4], [-0.49, 3.15, 35.32], [0.43, 1.3, 35.32], [0.43, 1.3, 33.23], [-0.49, 3.15, 33.24], [-0.49, 3.14, 31.16], [0.43, 1.3, 31.16], [0.42, 1.32, 29.02], [-0.5, 3.16, 29.19], [0.43, 5.92, 39.48], [1.35, 4.07, 39.56], [1.35, 4.07, 37.4], [0.43, 5.92, 37.4], [0.43, 5.92, 35.32], [1.35, 4.07, 35.32], [1.36, 4.07, 33.23], [0.43, 5.92, 33.24], [0.43, 5.93, 31.15], [1.36, 4.07, 31.16], [1.34, 4.07, 29.13], [0.44, 5.91, 29.16], [3.2, 5.0, 39.48], [-0.5, 7.76, 39.56], [-0.49, 7.76, 37.4], [3.2, 4.99, 37.4], [3.2, 4.99, 35.32], [-0.49, 7.76, 35.32], [-0.49, 7.76, 33.23], [3.2, 4.99, 33.25], [3.22, 4.98, 31.13], [-0.5, 7.76, 31.16], [-0.48, 7.75, 29.02], [3.18, 4.99, 29.13], [-2.34, 6.84, 39.48], [-1.42, 4.99, 39.56], [-1.42, 4.99, 37.4], [-2.34, 6.84, 37.4], [-2.34, 6.84, 35.32], [-1.42, 4.99, 35.32], [-1.42, 5.0, 33.23], [-2.34, 6.84, 33.25], [-2.34, 6.84, 31.13], [-1.42, 5.0, 31.16], [-1.42, 5.0, 29.12], [-2.34, 6.84, 29.13]], "relaxed_positions_A": [[-2.29, 6.9, 6.54], [-0.36, 2.31, 6.52], [0.4, 6.92, 6.52], [-4.61, 4.61, 8.21], [0.0, 4.61, 8.21], [2.31, 4.6, 9.87], [-2.3, 4.63, 9.87], [-2.31, 6.92, 11.48], [-2.31, 2.31, 11.48], [0.0, 2.31, 13.12], [0.0, 6.92, 13.12], [-4.62, 4.62, 14.75], [0.0, 4.62, 14.75], [2.31, 4.62, 16.38], [-2.31, 4.62, 16.38], [2.31, 2.31, 18.01], [-2.31, 2.31, 18.01], [0.0, 2.31, 19.64], [0.0, 6.92, 19.64], [-4.62, 4.62, 21.28], [0.0, 4.62, 21.28], [2.31, 4.74, 22.89], [-2.25, 4.58, 22.92], [2.51, 2.39, 24.37], [2.53, 6.94, 24.72], [0.4, 2.27, 26.25], [0.13, 7.66, 26.08], [-0.72, 4.96, 26.48], [-3.41, 4.0, 39.54], [2.13, 6.77, 39.63], [2.13, 6.77, 37.47], [-3.41, 4.0, 37.46], [-3.41, 4.0, 35.38], [2.13, 6.77, 35.38], [2.13, 6.76, 33.28], [-3.41, 4.0, 33.3], [-3.44, 4.02, 31.18], [2.12, 6.75, 31.19], [2.11, 6.76, 29.12], [-3.42, 4.01, 29.19], [-0.64, 3.08, 39.54], [0.28, 1.23, 39.63], [0.28, 1.23, 37.47], [-0.64, 3.08, 37.46], [-0.64, 3.08, 35.38], [0.28, 1.23, 35.38], [0.28, 1.23, 33.28], [-0.64, 3.08, 33.29], [-0.64, 3.06, 31.2], [0.27, 1.22, 31.19], [0.26, 1.26, 28.98], [-0.67, 3.07, 29.25], [0.29, 5.85, 39.54], [1.2, 4.0, 39.63], [1.21, 4.0, 37.47], [0.28, 5.85, 37.46], [0.28, 5.85, 35.38], [1.21, 4.0, 35.38], [1.22, 4.0, 33.28], [0.28, 5.85, 33.3], [0.27, 5.85, 31.18], [1.22, 4.0, 31.19], [1.19, 3.97, 29.08], [0.28, 5.83, 29.19], [3.05, 4.93, 39.54], [-0.64, 7.7, 39.63], [-0.64, 7.69, 37.47], [3.05, 4.93, 37.46], [3.05, 4.93, 35.38], [-0.64, 7.69, 35.38], [-0.64, 7.7, 33.28], [3.06, 4.93, 33.3], [3.07, 4.91, 31.14], [-0.64, 7.7, 31.19], [-0.62, 7.68, 28.97], [3.04, 4.92, 29.09], [-2.48, 6.77, 39.54], [-1.57, 4.93, 39.63], [-1.56, 4.93, 37.47], [-2.48, 6.77, 37.46], [-2.48, 6.77, 35.38], [-1.56, 4.93, 35.38], [-1.56, 4.93, 33.29], [-2.49, 6.77, 33.3], [-2.48, 6.77, 31.17], [-1.56, 4.93, 31.23], [-1.62, 4.91, 29.13], [-2.48, 6.76, 29.19]], "largest_force_eV_per_A": 0.077}, "notes_on_the_results": {"warnings": ["InSb's bare levels, and so the dipole, are those of its partly filled plane, and may be far from a real surface's. So may the line-up, where the crystals hardly bond.", "r²SCAN inverts InSb's bands, at least with spin–orbit coupling, so its shifts are those of its p and s levels at Γ, which were told apart once beforehand. Its edges are less sure for that.", "The Fermi level has reached r²SCAN's own conduction band, whose carriers hold it back, so the barriers are less sure. The edges are read just behind the relaxed atoms.", "A negative barrier's size isn't reliable, since the edges were corrected after the charge had settled, and the k-mesh misses the band's extremum. It means that there is little or no barrier, and that the other is about the gap.", "The joined cell has rearranged, moving an atom of In in InSb by 1.5 Å, and another search could end elsewhere.", "Alone, the slab of InSb has rearranged, moving an atom of In by 1.4 Å. Its bare levels are that slab's, and the work is measured against it."]}, "run_times": ["structure search with the learned potential PET-MAD and D3 (88 atoms): 151 s on 16 vCPUs (AMD EPYC).", "r²SCAN+rVV10 potentials and edges of a bulk crystal in our DFT code (2 atoms): 5 s on 16 vCPUs (AMD EPYC).", "HSE06 band edges of a bulk crystal in our DFT code (2 atoms): 6 s on 16 vCPUs (AMD EPYC).", "r²SCAN+rVV10 relaxation of a slab in our DFT code, 7 runs (28 to 88 atoms): 56 to 672 s each on 16 vCPUs (AMD EPYC).", "r²SCAN+rVV10 single point of a slab in our DFT code, 7 runs (28 to 88 atoms): 33 to 238 s each on 16 vCPUs (AMD EPYC, Intel Xeon)."]}